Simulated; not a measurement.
{"material": "I4₁/amd Mo₂N(001) on Fmmm Cs₂P₃(001)", "family": "metals on semiconductors and insulators", "design": {"substrate": "Cs2P3", "film": "Mo2N", "fit": 1}, "method": "One abrupt interface between two stoichiometric slabs in vacuum, at 0 K, with the film strained to the substrate. Indices are on the axes of each space group's standard setting. Each crystal was relaxed beforehand in r²SCAN+rVV10 in VASP. The learned potential PET-MAD ranked its faces and endings, and with D3 chose the arrangement, and but for magnetic metals and some other magnets set the film's thinning and inner displacements and each slab's far face, which DFT holds as they are. r²SCAN+rVV10 in our DFT code (PAW, 480 eV, dipole correction) relaxed up to 6 Å on each side of the interface, and the same atoms of each slab alone, for up to three pairs of endings. The values are those of the pair with the highest work of separation less the cost of its two cuts, which is the potential's less what the bare slabs gain in DFT. Band edges are those of the unstrained bulk crystals in HSE06, plus any spin–orbit shift from r²SCAN in VASP, lined up by the atoms' potentials in each slab's middle, and followed to the interface along any field there.", "check_against_measurements": {"summary": "The barriers were compared with published measurements on 249 pairs, whatever face was measured and with a pair's two barriers related by its measured gap, and were 0.45 eV off for electrons and 0.53 for holes (root mean square), with the largest misses on wide gaps. Their differences between two substrates under one metal beat predicting none, though for electrons only narrowly without the gaps of over 5 eV, but those between two metals on one substrate didn't: they were 0.44 eV off against 0.38, though 70% of those measured at 0.2 eV or more had the right sign. The works were compared with those of 62 pairs, mostly from liquid drops on ceramics or glass and then raised by 28% (the median by which the solid metals' calculated surface energies exceed their liquids' measured surface tensions), and were 0.76 J/m² too high on average, most of all on nitrides, SiC and diamond, and their differences were worse than predicting none (1.04 against 0.54 J/m²). The dipole is unchecked. Where two metals' barriers were calculated to differ by 0.65 eV or more, the measured difference was typically a third of that, so a ranking of metals is the calculation's, and may not hold in real contacts. The 25 electron barriers that were calculated at 0.6 eV or less, with 1.5 eV or more for holes, were 0.5 eV too low on average. About a fifth of the library was added after this comparison: most of its magnets, ordered alloys and semimetals, every crystal of over 24 atoms, and those with Pr, Nd or a noble gas. Eleven electron barriers with those metals, seven of them Cr's, were then 0.77 eV off, or 0.43 without Cr on BN, which was 2.2 eV too low. Three more were stopped unfinished.", "properties": {"electron barrier": {"bar": "missed, with an error in a change of substrate of 0.63 eV, against a bar of 0.40 and 1.31 for predicting no change", "least_change_taken_as_resolved": "0.65 eV"}, "hole barrier": {"bar": "missed, with an error in a change of substrate of 0.80 eV, against a bar of 0.40 and 1.71 for predicting no change", "least_change_taken_as_resolved": "0.8 eV"}}, "failed": {"a barrier's change between two metals on one substrate": "an error of 0.44 eV, against a bar of 0.40 and 0.38 for predicting no change", "work of separation": "an error in a change of 1.04 J/m², against a bar of 0.45 and 0.54 for predicting no change"}}, "known_limit": "Against measurements of liquid metals on crystals with a gap, this method's works of separation did worse than predicting no change. They are those of ideal, clean faces, and can be many times the measured ones, above all on diamond, SiC and nitrides. Our DFT code often warns that a k-mesh, which is shifted off Γ, lacks the crystal's symmetry. For 107 bulk crystals with that warning, the HSE06 gaps were within 0.1 eV of VASP's. Its effect on the slabs is untested.", "warnings": ["Nothing tests how far the two crystals would react in time, or whether this interface could be grown. Other faces, endings or oxygen contents can give very different values."], "caution": "Some of these results are doubtful; see the notes after them.", "substrate": {"formula": "Cs2P3", "space_group": "Fmmm", "lattice_lengths_A": [9.42, 9.976, 14.971], "face": "(001)", "cells_in_the_ending": 1, "outer_planes_before_relaxing": "Cs, P at 1.6 Å, P₂ at 2.7 Å (the cut goes through a plane of Cs₂, and leaves it partly filled, with Cs)", "on_the_relaxed_bare_face": "each element's outermost atom lies at a depth of 0.0 Å for Cs and 1.2 Å for P", "hse06_gap_eV": 1.39, "r2scan_rvv10_gap_without_spin_orbit_coupling_eV": 1.02, "spin_orbit_coupling_included": true, "bare_ionisation_energy_eV": 1.55, "bare_electron_affinity_eV": 0.17}, "film": {"formula": "Mo2N", "space_group": "I4_1/amd", "lattice_lengths_A": [4.255, 4.255, 7.913], "face": "(001)", "cells_in_the_ending": 1, "outer_planes_before_relaxing": "Mo₂N, Mo₂N at 2.1 Å", "on_the_relaxed_bare_face": "each element's outermost atom lies at a depth of 0.0 Å for N and 0.2 Å for Mo", "note": "The lattice lengths are the unstrained crystal's, and the bare levels the strained film's.", "bare_work_function_eV": 3.74}, "fit": "5 cells of Mo₂N(001) on 2 of Cs₂P₃(001), with [2-10] along [100], in 94.0 Å² and 150 atoms; the film is strained by +4.8% and −1.0% in the plane and −1.2% along its normal", "values": {"electron_barrier_eV": 1.31, "hole_barrier_eV": 0.08, "work_of_separation_J_per_m2": 0.3, "shortest_distance_across_A": 3.38, "interface_dipole_eV": 2.26}, "standard_errors": {"electron_barrier_eV": 0.2, "hole_barrier_eV": 0.2, "interface_dipole_eV": 0.2}, "definitions": {"electron_barrier_eV": "The substrate's conduction edge less the Fermi level.", "hole_barrier_eV": "The Fermi level less the substrate's valence edge.", "work_of_separation_J_per_m2": "The energy to part the interface into two relaxed slabs, with the film still strained.", "shortest_distance_across_A": "The shortest distance between an atom of the substrate and one of the film.", "interface_dipole_eV": "How far joining raises the film's levels against the substrate's, from where a common vacuum level puts them.", "standard_errors": "Rough allowances for tied endings, a field in a slab, charge in r²SCAN's bands or a semimetal's gap on the k-mesh. They aren't statistical, and leave out the method's own error."}, "search": ["the learned potential PET-MAD, with D3's dispersion, relaxed 32 placings, and has a work of separation of 0.35 J/m² for this one", "Cs₂P₃ ends, before relaxing and in one cell of its face, in Cs, P at 1.6 Å, P₂ at 2.7 Å (the cut goes through a plane of Cs₂, and leaves it partly filled, with Cs)", "Mo₂N ends, before relaxing and in one cell of its face, in Mo₂N, Mo₂N at 2.1 Å"], "other_endings": [], "bonding": "shortest distance across 3.38 Å (N–Cs, the film's atom first); contacts within 1.17 times their covalent radii and 0.7 Å of both atoms' shortest: N–Cs 2.1 per nm² at 3.38–3.40 Å, Mo–Cs 4.3 per nm² at 3.68–3.84 Å", "structure": {"cell_A": [[-6.468, 6.849, 0.0], [-7.253, -6.849, 0.0], [0.0, 0.0, 50.4]], "symbols": "Cs P P P Cs Cs P P P Cs Cs P P P Cs Cs P P P Cs Cs P P P Cs Cs P P P Cs Cs P P P Cs Cs P P P Cs Cs P P P Cs Cs P P P Cs Cs P P P Cs Cs P P P Cs Mo N Mo Mo N Mo Mo N Mo Mo N Mo Mo N Mo Mo N Mo Mo N Mo Mo N Mo Mo N Mo Mo N Mo Mo N Mo Mo N Mo Mo N Mo Mo N Mo Mo N Mo Mo N Mo Mo N Mo Mo N Mo Mo N Mo Mo N Mo Mo N Mo Mo N Mo Mo N Mo Mo N Mo Mo N Mo Mo N Mo Mo N Mo Mo N Mo Mo N Mo Mo N Mo", "substrate_atoms": 60, "positions_from_the_learned_potential_A": [[-6.66, 3.43, 7.51], [-10.49, -3.42, 8.89], [-4.51, 4.76, 9.97], [-9.22, -4.76, 9.97], [-8.43, -1.41, 11.05], [-5.29, 1.41, 11.05], [-9.2, -4.75, 12.11], [-4.53, 4.75, 12.11], [-10.49, -3.42, 13.2], [-3.43, 0.0, 14.79], [-6.66, 3.42, 14.79], [-6.86, 0.0, 16.37], [-8.52, -5.5, 17.46], [-12.45, -1.35, 17.46], [-4.77, 1.97, 18.53], [-8.95, -1.97, 18.53], [-12.45, -1.35, 19.6], [-8.52, -5.5, 19.6], [-13.72, 0.0, 20.69], [-7.06, -3.42, 22.27], [-10.29, 0.0, 22.27], [-10.49, -3.42, 23.86], [-4.52, 4.75, 24.95], [-9.2, -4.74, 24.96], [-8.4, -1.4, 26.1], [-5.31, 1.4, 26.1], [-9.22, -4.75, 27.1], [-4.52, 4.75, 27.08], [-10.49, -3.41, 28.17], [-7.07, -3.44, 29.78], [-7.06, -3.42, 7.51], [-3.63, -3.42, 8.89], [-4.9, -2.09, 9.97], [-8.82, 2.09, 9.97], [-1.57, -1.41, 11.05], [-12.16, 1.41, 11.05], [-8.8, 2.1, 12.11], [-4.92, -2.1, 12.11], [-3.63, -3.42, 13.2], [-10.29, 0.0, 14.79], [-7.06, -3.42, 14.79], [-7.25, -6.85, 16.37], [-8.13, 1.35, 17.46], [-5.59, -1.35, 17.46], [-5.16, -4.88, 18.53], [-2.09, -1.97, 18.53], [-5.59, -1.35, 19.6], [-8.13, 1.35, 19.6], [-6.86, 0.0, 20.69], [-6.66, 3.42, 22.27], [-3.43, 0.0, 22.27], [-10.09, 3.42, 23.86], [-4.92, -2.11, 24.95], [-8.81, 2.1, 24.96], [-1.55, -1.4, 26.09], [-12.18, 1.4, 26.09], [-8.82, 2.1, 27.09], [-4.91, -2.11, 27.09], [-3.63, -3.43, 28.17], [-6.63, 3.44, 29.76], [-3.64, -3.37, 42.63], [-5.65, -2.67, 42.89], [-7.16, 4.83, 42.56], [-10.85, 1.42, 40.9], [-3.58, -3.37, 40.67], [-8.03, 2.81, 40.76], [-6.4, -4.74, 38.95], [-10.85, 1.43, 38.79], [-3.58, -3.36, 38.62], [-5.59, -2.67, 37.06], [-6.42, -4.74, 36.9], [-2.77, -1.27, 36.75], [-3.62, -3.41, 34.9], [-5.63, -2.69, 35.02], [-7.2, 4.88, 34.78], [-10.84, 1.43, 33.09], [-3.61, -3.4, 32.77], [-8.0, 2.94, 33.07], [-2.03, 0.74, 42.63], [-4.04, 1.44, 42.89], [-6.34, -4.75, 42.56], [-2.78, -1.32, 40.9], [-1.97, 0.74, 40.67], [-7.21, -6.78, 40.76], [-4.79, -0.63, 38.95], [-2.78, -1.31, 38.79], [-1.97, 0.75, 38.62], [-3.98, 1.44, 37.06], [-4.82, -0.63, 36.9], [-8.41, -4.01, 36.74], [-2.02, 0.68, 34.9], [-4.02, 1.41, 35.02], [-6.38, -4.7, 34.78], [-2.75, -1.32, 33.09], [-2.01, 0.71, 32.77], [-7.17, -6.63, 33.04], [-6.06, 2.11, 42.63], [-8.08, 2.81, 42.89], [-10.38, -3.38, 42.56], [-6.82, 0.05, 40.9], [-6.01, 2.11, 40.67], [-4.0, 1.44, 40.76], [-8.83, 0.74, 38.95], [-6.82, 0.06, 38.79], [-6.01, 2.12, 38.62], [-8.02, 2.81, 37.07], [-8.85, 0.74, 36.9], [-5.2, 4.21, 36.74], [-6.05, 2.07, 34.89], [-8.06, 2.79, 35.02], [-10.42, -3.33, 34.78], [-6.81, 0.05, 33.12], [-6.05, 2.07, 32.76], [-3.95, 1.6, 33.05], [-11.71, -0.63, 42.63], [-7.26, -6.78, 42.89], [-8.77, 0.72, 42.56], [-5.21, 4.16, 40.9], [-11.65, -0.63, 40.67], [-9.64, -1.3, 40.76], [-7.22, 4.85, 38.95], [-5.21, 4.17, 38.79], [-11.65, -0.62, 38.62], [-7.2, -6.78, 37.06], [-7.25, 4.85, 36.9], [-10.85, 1.47, 36.75], [-11.69, -0.66, 34.9], [-7.23, -6.8, 35.02], [-8.83, 0.77, 34.78], [-5.19, 4.18, 33.14], [-11.69, -0.66, 32.77], [-9.59, -1.16, 33.04], [-7.67, -2.0, 42.63], [-9.69, -1.3, 42.89], [-4.73, -0.64, 42.56], [-8.42, -4.06, 40.9], [-7.61, -2.0, 40.67], [-5.6, -2.67, 40.76], [-10.44, -3.37, 38.95], [-8.42, -4.05, 38.79], [-7.61, -1.99, 38.62], [-9.63, -1.3, 37.06], [-10.46, -3.37, 36.9], [-6.81, 0.1, 36.74], [-7.66, -2.05, 34.89], [-9.66, -1.32, 35.01], [-4.77, -0.59, 34.79], [-8.43, -4.08, 33.14], [-7.64, -2.03, 32.76], [-5.54, -2.5, 33.06]], "relaxed_positions_A": [[-6.66, 3.43, 7.51], [-10.49, -3.42, 8.89], [-4.51, 4.76, 9.97], [-9.22, -4.76, 9.97], [-8.43, -1.41, 11.05], [-5.29, 1.41, 11.05], [-9.2, -4.75, 12.11], [-4.53, 4.75, 12.11], [-10.49, -3.42, 13.2], [-3.43, 0.0, 14.79], [-6.66, 3.42, 14.79], [-6.86, 0.0, 16.37], [-8.52, -5.5, 17.46], [-12.45, -1.35, 17.46], [-4.77, 1.97, 18.53], [-8.95, -1.97, 18.53], [-12.45, -1.35, 19.6], [-8.52, -5.5, 19.6], [-13.72, 0.0, 20.69], [-7.06, -3.42, 22.27], [-10.29, 0.0, 22.27], [-10.49, -3.42, 23.86], [-4.55, 4.74, 24.96], [-9.17, -4.74, 24.96], [-8.43, -1.4, 26.07], [-5.29, 1.4, 26.07], [-9.21, -4.77, 27.1], [-4.51, 4.77, 27.09], [-10.48, -3.42, 28.19], [-7.11, -3.33, 29.67], [-7.06, -3.42, 7.51], [-3.63, -3.42, 8.89], [-4.9, -2.09, 9.97], [-8.82, 2.09, 9.97], [-1.57, -1.41, 11.05], [-12.16, 1.41, 11.05], [-8.8, 2.1, 12.11], [-4.92, -2.1, 12.11], [-3.63, -3.42, 13.2], [-10.29, 0.0, 14.79], [-7.06, -3.42, 14.79], [-7.25, -6.85, 16.37], [-8.13, 1.35, 17.46], [-5.59, -1.35, 17.46], [-5.16, -4.88, 18.53], [-2.09, -1.97, 18.53], [-5.59, -1.35, 19.6], [-8.13, 1.35, 19.6], [-6.86, 0.0, 20.69], [-6.66, 3.42, 22.27], [-3.43, 0.0, 22.27], [-10.09, 3.42, 23.86], [-4.94, -2.11, 24.97], [-8.78, 2.11, 24.97], [-1.57, -1.41, 26.09], [-12.16, 1.41, 26.09], [-8.83, 2.08, 27.1], [-4.9, -2.08, 27.1], [-3.63, -3.42, 28.21], [-6.6, 3.34, 29.65], [-3.64, -3.36, 42.61], [-5.65, -2.66, 42.87], [-7.17, 4.85, 42.54], [-10.86, 1.43, 40.88], [-3.58, -3.36, 40.64], [-8.04, 2.82, 40.74], [-6.41, -4.73, 38.93], [-10.86, 1.44, 38.77], [-3.58, -3.35, 38.6], [-5.6, -2.64, 37.04], [-6.41, -4.72, 36.84], [-2.78, -1.31, 36.7], [-3.61, -3.4, 34.88], [-5.62, -2.69, 34.98], [-7.21, 4.89, 34.73], [-10.85, 1.44, 33.09], [-3.59, -3.35, 32.75], [-8.03, 2.86, 33.01], [-2.03, 0.75, 42.61], [-4.05, 1.45, 42.87], [-6.35, -4.74, 42.54], [-2.78, -1.3, 40.88], [-1.97, 0.75, 40.64], [-7.22, -6.76, 40.74], [-4.8, -0.62, 38.93], [-2.78, -1.3, 38.77], [-1.97, 0.76, 38.6], [-3.99, 1.46, 37.03], [-4.8, -0.61, 36.85], [-8.42, -4.05, 36.7], [-2.01, 0.71, 34.88], [-4.01, 1.43, 34.97], [-6.37, -4.7, 34.72], [-2.78, -1.3, 33.1], [-1.98, 0.75, 32.75], [-7.18, -6.71, 32.99], [-6.07, 2.12, 42.61], [-8.08, 2.82, 42.87], [-10.38, -3.37, 42.54], [-6.82, 0.06, 40.88], [-6.01, 2.12, 40.64], [-4.0, 1.45, 40.74], [-8.84, 0.75, 38.93], [-6.82, 0.07, 38.77], [-6.01, 2.13, 38.6], [-8.02, 2.83, 37.04], [-8.84, 0.76, 36.84], [-5.22, 4.17, 36.7], [-6.04, 2.09, 34.87], [-8.04, 2.8, 34.99], [-10.42, -3.33, 34.73], [-6.82, 0.07, 33.1], [-6.02, 2.13, 32.75], [-3.96, 1.52, 32.99], [-11.71, -0.62, 42.61], [-7.26, -6.76, 42.87], [-8.78, 0.74, 42.54], [-5.21, 4.17, 40.88], [-11.66, -0.62, 40.64], [-9.65, -1.29, 40.74], [-7.23, 4.86, 38.93], [-5.21, 4.18, 38.77], [-11.66, -0.61, 38.6], [-7.2, -6.76, 37.03], [-7.23, 4.87, 36.84], [-10.86, 1.43, 36.7], [-11.68, -0.64, 34.88], [-7.22, -6.79, 34.97], [-8.83, 0.78, 34.72], [-5.19, 4.19, 33.12], [-11.65, -0.61, 32.75], [-9.61, -1.24, 32.99], [-7.68, -1.99, 42.61], [-9.69, -1.29, 42.87], [-4.74, -0.63, 42.54], [-8.43, -4.04, 40.88], [-7.62, -1.99, 40.64], [-5.61, -2.66, 40.74], [-10.44, -3.36, 38.93], [-8.43, -4.04, 38.77], [-7.62, -1.98, 38.6], [-9.64, -1.28, 37.04], [-10.45, -3.35, 36.85], [-6.82, 0.06, 36.69], [-7.64, -2.02, 34.87], [-9.65, -1.31, 34.97], [-4.77, -0.58, 34.73], [-8.44, -4.05, 33.12], [-7.61, -1.98, 32.74], [-5.55, -2.57, 33.01]], "largest_force_eV_per_A": 0.057}, "notes_on_the_results": {"warnings": ["Cs₂P₃'s bare levels, and so the dipole, are those of its partly filled plane, and may be far from a real surface's. So may the line-up, where the crystals hardly bond.", "The Fermi level has reached r²SCAN's own valence band, whose carriers hold it back, so the barriers are less sure. The edges are read just behind the relaxed atoms."]}, "run_times": ["structure search with the learned potential PET-MAD and D3 (150 atoms): 283 s on 16 vCPUs (AMD EPYC).", "r²SCAN+rVV10 potentials and edges of a bulk crystal in our DFT code (10 atoms): 7 s on 16 vCPUs (AMD EPYC).", "HSE06 band edges of a bulk crystal in our DFT code (10 atoms): 12 s on 16 vCPUs (Intel Xeon).", "r²SCAN+rVV10 relaxation of a slab in our DFT code, 3 runs (60 to 150 atoms): 38 to 658 s each on 16 vCPUs (AMD EPYC).", "r²SCAN+rVV10 single point of a slab in our DFT code (150 atoms): 218 s on 60 vCPUs (Intel Xeon).", "r²SCAN+rVV10 single point of a slab in our DFT code, 2 runs (60 to 90 atoms): 87 to 93 s each on 16 vCPUs (AMD EPYC)."]}